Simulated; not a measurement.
{"formula": "Sc6CrO12", "space_group": "R-3", "property": "elastic stiffness", "method": {"name": "r²SCAN, from the stresses under strains of about 1% with the atoms relaxed, at 0 K", "program": "dft", "known_error": "In our tests of r²SCAN on semiconductors and insulators without moments, the bulk modulus was typically 6% from the measured one (167 crystals), and the shear modulus 4%, mostly too high (57)."}, "notes": ["The constants are the independent ones, in Voigt's notation, with x along a and y in the plane of a and b.", "The first three moduli are a polycrystal's, as Hill's means of Reuss's and Voigt's bounds, and they give the sound speeds and the Debye temperature. The hydrostatic bulk modulus is a single crystal's, in the limit of zero pressure. The minimum conductivity is Cahill's estimate of what vibrations alone would carry in the same solid fully disordered, at high temperature, and isn't the crystal's.", "An elastically stable crystal can still have unstable vibrations."], "caution": "Some of these results are doubtful; see the notes after them.", "values": {"bulk_modulus_GPa": 179, "shear_modulus_GPa": 49.7, "young_modulus_GPa": 136, "poisson_ratio": 0.37, "elastically_stable": true, "elastic_constants_GPa": {"C11": 244, "C12": 169, "C13": 120, "C33": 310, "C44": 88.1, "C14": -25.5, "C15": 31.4}, "density_g_per_cm3": 4.1, "hydrostatic_bulk_modulus_GPa": 179, "bulk_modulus_bounds_GPa": [179, 180], "shear_modulus_bounds_GPa": [30.8, 68.6], "universal_anisotropy_index": 6.1, "bulk_over_shear_modulus": 3.61, "young_moduli_along_x_y_z_GPa": [67.1, 67.1, 240], "linear_compressibilities_along_x_y_z_per_TPa": [1.92, 1.92, 1.74], "longitudinal_sound_speed_km_per_s": 7.74, "transverse_sound_speed_km_per_s": 3.48, "mean_sound_speed_km_per_s": 3.92, "debye_temperature_K": 526, "minimum_lattice_thermal_conductivity_W_per_m_K": 1.7}, "structure": {"cell": {"a": 9.105, "c": 8.683}, "sites": [["Sc", "18f", 0.0392, 0.2549, 0.6417], ["Cr", "3a", 0, 0, 0], ["O", "18f", 0.0321, 0.1821, 0.8837], ["O", "18f", 0.0272, 0.2198, 0.3967]], "relaxed_in": "r²SCAN", "starting_structure": "a guess, made by putting other elements into a known structure and scaling its cell"}, "ground_state": {"method": "r²SCAN", "program": "dft", "energy_above_hull_meV_per_atom": 89, "magnetic_order": "none"}, "notes_on_the_results": {"notes": ["The crystal is so anisotropic that its polycrystal's shear modulus, and what follows from that, is only a rough guide.", "The remaining notes are on the crystal's structure and ground state.", "At its size, the gap in r²SCAN is typically 20 to 40% too narrow, by our tests, and can be under half the real one."]}, "run_times": {"this_property": ["r²SCAN relaxation in a fixed cell for the elastic constants, 5 runs (19 atoms, 100 k-points): from 8 s (1 step) to 30 s (6 steps) on 16 vCPUs (AMD EPYC), summing to 1.9 min."]}}